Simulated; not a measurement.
{"formula": "RaGdSi4N7", "space_group": "P6_3mc", "property": "band gap", "method": {"name": "HSE06, without phonons or spin–orbit coupling, but for the values that name the coupling", "program": "dft", "known_error": "In our tests on 150 semiconductors to which it gave 1 to 4 eV, HSE06 missed the measured gap by 0.3 eV on average, and was up to about 1 eV too narrow in ionic ones."}, "notes": ["The least direct gap is taken within one spin.", "That is with the moments along c, and is only an estimate, since a magnet's band edges may be other states in the two methods.", "The remaining notes are on the crystal's structure and ground state.", "Nearly all the compounds of Ra from which the hull is built are copies of like elements' compounds, so a missing competing phase is likelier than usual.", "r²SCAN can choose the wrong magnetic order, or give one to a crystal that really has none."], "caution": "The crystal's structure or ground state is in some doubt; see the notes after the results.", "values": {"band_gap_eV": 3.98, "gap_type": "indirect", "valence_top_at": "M", "conduction_bottom_at": "Γ", "least_direct_gap_eV": 4.19, "least_direct_gap_at": "Γ", "band_gap_with_spin_orbit_eV": 3.98}, "structure": {"cell": {"a": 6.117, "c": 9.965}, "sites": [["Ra", "2b", "1/3", "2/3", 0], ["Gd", "2b", "1/3", "2/3", 0.3739], ["Si", "2a", 0, 0, 0.4539], ["Si", "6c", 0.1747, 0.8253, 0.6838], ["N", "2a", 0, 0, 0.2631], ["N", "6c", 0.1511, 0.8489, 0.5137], ["N", "6c", 0.4861, 0.5139, 0.735]], "relaxed_in": "r²SCAN", "starting_structure": "a guess, made by putting other elements into another crystal's structure, with its cell estimated from like compounds, by learned potentials and a fit to DFT's volumes"}, "ground_state": {"method": "r²SCAN", "program": "dft", "energy_above_hull_meV_per_atom": 17, "band_gap_eV": 3.15, "band_gap_with_spin_orbit_eV": 3.15, "magnetic_order": "ferromagnetic", "kind_of_order_is_decided_in_this_method": false}, "notes_on_the_results": {"notes": ["Both edges belong to the majority spin.", "Spin–orbit coupling doesn't change the gap in r²SCAN on this structure, and so is taken not to change HSE06's.", "The remaining notes are on the crystal's structure and ground state.", "The magnetic order is undecided, since the lowest states are too close to rank with confidence.", "The gap depends on the order: in r²SCAN and on the same k-points, another state, with opposed spins and no net moment, has a gap that is 0.07 eV wider."]}, "run_times": {"this_property": ["HSE06 single point with band energies (26 atoms, 18 k-points, bands at 2 k-points, spin-polarised): 53 s on 32 vCPUs (Intel Xeon)."]}}